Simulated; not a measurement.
{"film": "amorphous Ga–Zn oxide (Ga:Zn = 2:1)", "defect": "one added O", "series": "Added O atoms in amorphous Ga–Zn oxide (Ga:Zn = 2:1), from site to site", "method": "Plane-wave PAW DFT in our DFT code, at the one k-point (¼, ¼, ¼) and at the film's own fixed lattice. r²SCAN found the structures, with the middle of a smooth cutoff at 330 eV in the searches and then at 540 eV. HSE06, DD-PBE0 and HISS are single points at those structures, at 510 eV. DD-PBE0 has 1/ε∞ = 0.313 of exact exchange, by the film's calculated ε∞, and HISS is a double range-separated hybrid. An even number of electrons was relaxed without spin, and then tested for a lower magnetic state in r²SCAN, but in the hybrids only at a peroxide's saddles with a narrow gap. \"HSE06, relaxed\" is no single point, but has each structure converged again in HSE06. At each charge DFT relaxed starting structures about the site. Where a first round of those gave a form of the wanted sort, with an even number of electrons, a learned potential proposed more. The lowest form of that sort was taken, which needn't be the lowest in the cell. Where hops were searched, it then settled, step by step, into any lower minimum that it reaches with its charge kept, either over less than 0.2 eV or, if that minimum is no hop away, by a way no higher than its lowest hop. The film wasn't annealed about it. At −2 the added O is an oxide ion like the rest, and is taken to be the one that is left over when all O are matched to the perfect film's sites by the least movement. At 0 two O are bonded, as a peroxide. The first starts lay within about 3.5 Å of the chosen O, and were followed wherever they relaxed to. The charge −1, which has one hole within 4.2 Å of the added O, was searched from their forms. A single hole counts as trapped if two atoms have at least 0.45 of its spin in r²SCAN, by Hirshfeld's moments. r²SCAN tends to spread a hole, and to distort the film too little about it. It may find none where a hybrid would, and the hybrids' single points may bind one too weakly. That, or a missed form, would make the correlation energy U too low. So a hole was also relaxed in HSE06 directly, with the metals pushed back from one O near the defect, and the spin set there. It began from r²SCAN's lowest minimum, or from the form with no hole, and r²SCAN's starts may include its result. In \"HSE06, relaxed\", levels and comparisons between sites take the lower of the two forms, unless that hole went over 4.2 Å away. Where it's over 0.1 eV the lower, those comparisons leave out the other methods' values that involve this charge, as a film's means always do. They leave out those values in every method where HSE06's hole didn't stay at the defect, and r²SCAN's lies over 0.2 eV above one that spread or went elsewhere. A hop moves the defect by over 1.5 Å, or changes which anions are bonded to each other. It keeps its charge all the way, and in r²SCAN has a barrier back of at least 0.15 eV. Ways on which the charge leaves for a band weren't aimed at, and don't count. An oxide ion often moves by pushing on the next, so any O within 3 Å of it may make that move. But where the spare's own place moves no more than 1.5 Å, it's called a rearrangement, and isn't ranked among the ion's hops. A peroxide's paths were searched without spin, so a lower one on which its two holes part would be missed. A hop's barrier is r²SCAN's highest saddle over the start, with no zero-point energy or correction for images. Where it has several, those within 0.1 eV of that one were tested too, and some lower ones, as where its prefactor is large. So was every saddle at which a peroxide's bond is over 1.6 Å long, or shared with a third O, as the hybrids raise those. Its rate adds the waiting time over any of them that lengthens the wait by a quarter or more in some method. An untested one may still be the slowest. A rate is along that one way, and counts no time in any minimum but the start. A hop's end may fall further. A single hop may be undone, so these aren't the activation energies of diffusion. Climbing-image nudged elastic bands (NEBs) ran towards the likeliest neighbouring minima. A saddle was sought at each hump, and any that converged was relaxed down both sides, until saddles, or NEBs with no hump, joined the two ends, or a few rounds had run. The lowest hops found are given, with each sort of end in turn. Rates are from harmonic transition-state theory with quantum modes and no thermal expansion, times Skodje and Truhlar's tunnelling factor for a parabolic barrier. A prefactor is one saddle's rate divided by exp(−barrier/kT), so it includes the zero-point energy, which the barrier leaves out. Every method's rate has r²SCAN's prefactor, in which any other mode within 15 cm⁻¹ of zero counts as 15. The modes are the whole cell's, at the lower cutoff. Structures and charges are r²SCAN's. A way that was still unjoined after a few rounds of NEBs was dropped, unless those put it under every joined hop, in which case more were run. In, Ga and Zn count as bonded to O, F or N within 2.65, 2.35 and 2.5 Å, and to Cl within 0.35 more. Two anions are bonded within 2.1 Å, or 2.3 with Cl. A metal's count of O leaves out an added O₂. Its bond to O is broken or made if it passes that length by 0.15 Å on both sides.", "film's_making": "The film is modelled by 8 cubic, periodic and stoichiometric cells of 168 atoms, with no surface and no hydrogen of their own. A learned potential cooled each from a melt, at 10 K/ps from 1,900 to 700 K, at no pressure. r²SCAN relaxed the cells to zero pressure, though a cube keeps a shear stress of about 1 GPa, and aged them: it put a vacancy (neutral, and +2) or a proton at each O, or a hydride beside each metal atom, relaxed, undid that and relaxed again, and kept any form that was over 0.04 eV lower with no O–O or metal–metal bond. A wider search can still find lower ones. A sputtered or ALD film isn't made so, and its structure may differ.", "known_errors": "At 14 sites of seven such defects in two compositions, r²SCAN's search was repeated with about twice the starts and paths. Two, of F and Cl in an O's place, found lower starts and hadn't ended. Of the others' 14 lowest barriers, eight stayed within 0.05 eV, and six fell, by 3 to 23%, so a lower hop is often missed. Converged again in cells four times as large, in r²SCAN at the lower cutoff, 13 barriers moved by 0.06 eV (root mean square; 4% of their mean), and one of them by about 20%. Another, which moves 26 atoms, didn't converge there. At the same structures, 94 r²SCAN barriers, none of them O₂'s, differed in VASP by 0.05 eV (root mean square; 4% of their mean), and the oxide ion's by 9%. Against the RPA at the same structures, 131 barriers of F, Cl, N₂ and the oxide ion differed by 8% in r²SCAN, 4% in HSE06, 5% in DD-PBE0 and 14% in HISS (root mean squares, over their mean of 1.3 eV). But 31 of a peroxide were on average 5% under the RPA's in r²SCAN, and 28% over it in HSE06, 33% in DD-PBE0 and 55% in HISS. These defects' prefactors weren't tested, and nor was the harmonic approximation.", "lab_check": "We know of no measured barrier or rate that is surely this defect's, so these values are unchecked.", "cell": {"atoms": "Ga48 Zn24 O96", "side_Å": 12.69, "film's_density_g/cm³": 5.08}, "site": "cell 3, site 93, an O that was chosen at random, apart from its cell's others", "charges": [{"charge": "−2", "start": {"it_is": "an oxide ion", "its_anions": [{"atom": "O", "its_metals_(and_how_many_O_each_has)": "Ga at 1.80 Å (4 O), Ga at 1.88 Å (5 O), Ga at 1.92 Å (5 O)", "Bader_charge_e": -1.33}]}, "other_charges'_lowest_forms,_with_electrons_at_the_conduction_edge": {"0": {"away_Å": 3.2, "over_this_start,_with_that_move_but_no_barrier_eV": {"r²SCAN": 3.01, "HSE06": 3.4, "DD-PBE0": 4.5, "HISS": 4.17, "HSE06, relaxed": 3.43}}, "−1": {"away_Å": 0.4, "over_this_start,_with_that_move_but_no_barrier_eV": {"HSE06, relaxed": 2.1}}}, "search": "22 relaxations at neighbouring places, 11 NEBs and 11 saddles, some of which may be the same", "hops": [{"hop": "the spare oxide ion moves on", "the_spare's_place_moves,_whichever_O_takes_it,_by_Å": 5.22, "saddles_on_the_way": 1, "film's_change": {"furthest_move": "O by 1.54 Å", "move_over_0.5_Å": "6 O and 1 Zn", "bonds_broken": "3 Ga–O and 2 Zn–O", "bonds_made": "2 Ga–O and 2 Zn–O"}, "saddle": {"its_unstable_mode_moves_most": "O", "moving_O's_metals": "Ga at 1.79 Å (4 O), Ga at 1.80 Å (5 O)", "imaginary_wavenumber_cm⁻¹": 127}, "end": {"it_is": "an oxide ion", "its_anions": [{"atom": "O", "its_metals_(and_how_many_O_each_has)": "Ga at 1.85 Å (5 O), Ga at 1.86 Å (4 O), Ga at 1.98 Å (5 O)", "Bader_charge_e": -1.32}]}, "end_over_the_start_eV": {"r²SCAN": 0.73, "HSE06": 0.71, "DD-PBE0": 0.7, "HISS": 0.69, "HSE06, relaxed": 0.7}, "barrier_eV": {"r²SCAN": 1.09, "HSE06, relaxed": 1.04}, "barrier's_range_across_methods": {"eV": 0.16, "percent_of_their_mean": 16}, "zero-point_change_eV": 0.02, "rates": {"100 °C": {"prefactor_THz": 49.0, "log10_of_the_rate_per_second": {"r²SCAN": -1.1, "HSE06": -0.4, "DD-PBE0": 0.0, "HISS": 1.1, "HSE06, relaxed": -0.4}, "range_in_decades": 2.2}, "250 °C": {"prefactor_THz": 64.0, "log10_of_the_rate_per_second": {"r²SCAN": 3.3, "HSE06": 3.8, "DD-PBE0": 4.1, "HISS": 4.8, "HSE06, relaxed": 3.8}, "range_in_decades": 1.6}, "400 °C": {"prefactor_THz": 72.0, "log10_of_the_rate_per_second": {"r²SCAN": 5.7, "HSE06": 6.1, "DD-PBE0": 6.3, "HISS": 6.9, "HSE06, relaxed": 6.1}, "range_in_decades": 1.2}}}, {"hop": "the spare oxide ion moves on", "the_spare's_place_moves,_whichever_O_takes_it,_by_Å": 4.02, "saddles_on_the_way": 1, "film's_change": {"furthest_move": "O by 1.84 Å", "move_over_0.5_Å": "4 O and 1 Ga", "bonds_broken": "5 Ga–O", "bonds_made": "3 Ga–O and 1 Zn–O"}, "saddle": {"its_unstable_mode_moves_most": "O", "moving_O's_metals": "Ga at 1.82 Å (4 O), Ga at 1.83 Å (5 O)", "imaginary_wavenumber_cm⁻¹": 130}, "end": {"it_is": "an oxide ion", "its_anions": [{"atom": "O", "its_metals_(and_how_many_O_each_has)": "Ga at 1.82 Å (4 O), Ga at 1.91 Å (5 O), Zn at 2.07 Å (5 O)", "Bader_charge_e": -1.3}]}, "end_over_the_start_eV": {"r²SCAN": 0.92, "HSE06": 0.95, "DD-PBE0": 0.99, "HISS": 1.04, "HSE06, relaxed": 0.95}, "barrier_eV": {"r²SCAN": 1.2, "HSE06": 1.23, "DD-PBE0": 1.28, "HISS": 1.34, "HSE06, relaxed": 1.23}, "barrier's_range_across_methods": {"eV": 0.14, "percent_of_their_mean": 11}, "zero-point_change_eV": -0.02, "rates": {"100 °C": {"prefactor_THz": 22.0, "log10_of_the_rate_per_second": {"r²SCAN": -2.9, "HSE06": -3.3, "DD-PBE0": -3.9, "HISS": -4.7, "HSE06, relaxed": -3.3}, "range_in_decades": 1.9}, "250 °C": {"prefactor_THz": 21.0, "log10_of_the_rate_per_second": {"r²SCAN": 1.8, "HSE06": 1.4, "DD-PBE0": 1.0, "HISS": 0.4, "HSE06, relaxed": 1.4}, "range_in_decades": 1.3}, "400 °C": {"prefactor_THz": 21.0, "log10_of_the_rate_per_second": {"r²SCAN": 4.3, "HSE06": 4.1, "DD-PBE0": 3.8, "HISS": 3.3, "HSE06, relaxed": 4.1}, "range_in_decades": 1.0}}}], "barriers_of_the_other_hops_that_were_found,_in_r²SCAN_at_the_lower_cutoff_eV": [1.25, 1.44, 2.03]}, {"charge": "0", "start": {"it_is": "a peroxide ion", "bonds": ["O–O at 1.450 Å"], "its_anions": [{"atom": "O", "its_metals_(and_how_many_O_each_has)": "Ga at 1.94 Å (4 O), Ga at 2.01 Å (5 O)", "Bader_charge_e": -0.71}, {"atom": "O", "its_metals_(and_how_many_O_each_has)": "Ga at 1.92 Å (4 O), Ga at 1.98 Å (5 O)", "Bader_charge_e": -0.71}]}, "other_charges'_lowest_forms,_with_electrons_at_the_conduction_edge": {"−1": {"away_Å": 3.2, "over_this_start,_with_that_move_but_no_barrier_eV": {"HSE06, relaxed": -1.33}}, "−2": {"away_Å": 3.2, "over_this_start,_with_that_move_but_no_barrier_eV": {"r²SCAN": -3.01, "HSE06": -3.4, "DD-PBE0": -4.5, "HISS": -4.17, "HSE06, relaxed": -3.43}}}, "search": "36 relaxations at neighbouring places, 20 NEBs and 26 saddles, some of which may be the same", "hops": [{"hop": "the O–O bond passes to another pair of O", "saddles_on_the_way": 2, "at_the_highest": "a rearrangement on the way", "film's_change": {"furthest_move": "O by 2.10 Å", "move_over_0.5_Å": "1 O and 1 Zn", "bonds_broken": "1 Ga–O and 1 Zn–O", "bonds_made": "1 Ga–O and 1 Zn–O"}, "saddle": {"its_unstable_mode_moves_most": "O", "bonds": ["O–O at 1.513 Å"], "its_anions": [{"atom": "O", "its_metals_(and_how_many_O_each_has)": "Ga at 1.98 Å (5 O), Ga at 2.19 Å (5 O), Ga at 2.33 Å (5 O)", "Bader_charge_e": -0.72}, {"atom": "O", "its_metals_(and_how_many_O_each_has)": "Ga at 2.04 Å (5 O), Ga at 2.08 Å (5 O), Ga at 2.09 Å (5 O)", "Bader_charge_e": -0.76}], "moving_O's_metals": "Ga at 1.98 Å (5 O), Ga at 2.19 Å (5 O), Ga at 2.33 Å (5 O)", "imaginary_wavenumber_cm⁻¹": 303}, "end": {"it_is": "a peroxide ion", "bonds": ["O–O at 1.533 Å"], "its_anions": [{"atom": "O", "its_metals_(and_how_many_O_each_has)": "Ga at 1.87 Å (5 O), Zn at 2.14 Å (6 O)", "Bader_charge_e": -0.67}, {"atom": "O", "its_metals_(and_how_many_O_each_has)": "Ga at 1.96 Å (5 O), Zn at 1.97 Å (4 O), Zn at 2.11 Å (5 O)", "Bader_charge_e": -0.77}]}, "end_over_the_start_eV": {"r²SCAN": 0.7, "HSE06": 0.83, "DD-PBE0": 0.88, "HISS": 1.01, "HSE06, relaxed": 0.82}, "barrier_eV": {"r²SCAN": 1.25, "HSE06, relaxed": 1.34}, "barrier's_range_across_methods": {"eV": 0.25, "percent_of_their_mean": 18}, "zero-point_change_eV": -0.07, "other_saddles_that_slow_it": [{"over_r²SCAN's_highest_eV": {"r²SCAN": -0.14, "HSE06": 0.24, "DD-PBE0": 0.37, "HISS": 0.55}, "imaginary_wavenumber_cm⁻¹": 279, "zero-point_change_eV": -0.08, "prefactor_THz": {"100 °C": 86.0, "250 °C": 58.0, "400 °C": 49.0}}], "rates": {"100 °C": {"prefactor_THz": 340.0, "log10_of_the_rate_per_second": {"r²SCAN": -2.4, "HSE06": -7.5, "DD-PBE0": -9.9, "HISS": -13.7, "HSE06, relaxed": -7.4}, "range_in_decades": 11.3}, "250 °C": {"prefactor_THz": 260.0, "log10_of_the_rate_per_second": {"r²SCAN": 2.3, "HSE06": -1.5, "DD-PBE0": -3.2, "HISS": -6.0, "HSE06, relaxed": -1.4}, "range_in_decades": 8.2}, "400 °C": {"prefactor_THz": 230.0, "log10_of_the_rate_per_second": {"r²SCAN": 4.8, "HSE06": 1.8, "DD-PBE0": 0.5, "HISS": -1.7, "HSE06, relaxed": 1.9}, "range_in_decades": 6.5}}, "notes": ["Its rates count the other saddle given too, while the barrier and the prefactor beside them are those of r²SCAN's highest alone. A height over it is from single points at both saddles, as the search left them, with spin tested only at a narrow gap. Relaxed HSE06 takes HSE06's.", "r²SCAN's highest saddle keeps the peroxide whole. "]}], "barriers_of_the_other_hops_that_were_found,_in_r²SCAN_at_the_lower_cutoff_eV": [1.28, 1.3, 1.31, 1.45, 1.72, 2.26], "notes": ["In r²SCAN, HSE06, DD-PBE0, HISS and relaxed HSE06, another charge's lowest form lies under the top of every hop that was found, so it may sooner change its charge in a film that has free electrons. Doing so in place may take more."]}], "note_on_the_runs": "A run of rough relaxations has up to four, with the time of all and the steps of the longest.", "run_times": ["rough r²SCAN relaxations of a search, in our DFT code, 15 runs (169 atoms): 229 to 1,844 s each on 4 vCPUs (AMD EPYC, Intel Xeon).", "rough r²SCAN bands, with their saddles and descents, in our DFT code, 31 runs (169 atoms): 250 to 5,427 s each on 4 vCPUs (AMD EPYC, Intel Xeon).", "r²SCAN saddle search and single point, in our DFT code, 3 runs (169 atoms): 280 to 433 s each on 8 vCPUs (Intel Xeon).", "single points in HSE06, DD-PBE0, HISS, with the search for lower states, in our DFT code, 6 runs (169 atoms): 36 to 48 s each on one H100.", "HSE06 saddle search and single point, in our DFT code, 3 runs (169 atoms): 30 to 43 s each on one H100.", "r²SCAN relaxation and single point, in our DFT code, 3 runs (169 atoms): 191 to 407 s each on 8 vCPUs (AMD EPYC, Intel Xeon).", "HSE06 relaxation and single point, in our DFT code, 3 runs (169 atoms): 23 to 33 s each on one H100.", "the whole cell's rough r²SCAN force constants, by finite differences, in our DFT code, 6 runs (169 atoms): 171 to 228 s each on one H100.", "single points in r²SCAN, HSE06, DD-PBE0, HISS, with the search for lower states, in our DFT code, 2 runs (169 atoms): 43 to 71 s each on one H100."]}